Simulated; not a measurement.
{"material": "Pna2₁ ZnGeN₂(100) on C2/m HgCdO₂(100)", "family": "junctions of semiconductors and insulators", "design": {"substrate": "HgCdO2", "film": "ZnGeN2", "fit": 1}, "method": "One abrupt interface between two stoichiometric slabs in vacuum, at 0 K, with the film strained to the substrate. Indices are on the axes of each space group's standard setting. Each crystal was relaxed beforehand in r²SCAN+rVV10 in VASP. The learned potential PET-MAD ranked its faces and endings, and with D3 chose the arrangement, and but for magnetic metals and some other magnets set the film's thinning and inner displacements and each slab's far face, which DFT holds as they are. r²SCAN+rVV10 in our DFT code (PAW, 480 eV, dipole correction) relaxed up to 6 Å on each side of the interface, and the same atoms of each slab alone, for up to three pairs of endings. The values are those of the pair with the highest work of separation less the cost of its two cuts, which is the potential's less what the bare slabs gain in DFT. Band edges are those of the unstrained bulk crystals in HSE06, plus any spin–orbit shift from r²SCAN in VASP, lined up by the atoms' potentials in each slab's middle, and followed to the interface along any field there.", "check_against_measurements": {"summary": "The valence offsets were compared with published measurements on 103 pairs, whatever face was measured, and the conduction offsets on 40, many of them derived from measured gaps. They were 0.91 and 0.93 eV off (root mean square). Half of the valence offsets were within 0.38 eV, but 19 missed by over 1 eV, and the worst by 3.9 eV. Sorted afterwards, those with a face that is said to be made neutral by a partly filled plane, or with a warning of a field, did no better than predicting no change, and those with a gap of over 6 eV were about 1.2 eV off. The work and the dipole are unchecked. About a fifth of the library was added after this comparison: most of its magnets, ordered alloys and semimetals, every crystal of over 24 atoms, and those with Pr, Nd or a noble gas.", "properties": {"valence offset": {"bar": "missed, with a mean error in a change of 0.92 eV, against a bar of 0.35 and 1.76 for predicting no change", "least_change_taken_as_resolved": "0.95 eV"}, "conduction offset": {"bar": "missed, with a mean error in a change of 0.70 eV, against a bar of 0.35 and 1.42 for predicting no change", "least_change_taken_as_resolved": "0.95 eV"}}}, "known_limit": "Our DFT code often warns that a k-mesh, which is shifted off Γ, lacks the crystal's symmetry. For 107 bulk crystals with that warning, the HSE06 gaps were within 0.1 eV of VASP's. Its effect on the slabs is untested.", "warnings": ["Nothing tests how far the two crystals would react in time, or whether this interface could be grown. Other faces, endings or oxygen contents can give very different values."], "substrate": {"formula": "HgCdO2", "space_group": "C2/m", "lattice_lengths_A": [6.019, 3.463, 6.466], "face": "(100)", "cells_in_the_ending": 1, "outer_planes_before_relaxing": "O, HgCd at 0.7 Å, O at 1.4 Å, O at 2.9 Å", "on_the_relaxed_bare_face": "each element's outermost atom lies at a depth of 0.0 Å for O, 0.5 Å for Hg and 0.6 Å for Cd", "hse06_gap_eV": 1.85, "r2scan_rvv10_gap_without_spin_orbit_coupling_eV": 0.79, "spin_orbit_coupling_included": true, "bare_ionisation_energy_eV": 6.46, "bare_electron_affinity_eV": 4.61}, "film": {"formula": "ZnGeN2", "space_group": "Pna2_1", "lattice_lengths_A": [5.439, 6.42, 5.182], "face": "(100)", "cells_in_the_ending": 1, "outer_planes_before_relaxing": "ZnGeN₂, ZnGeN₂ at 1.0 Å, ZnGeN₂ at 2.8 Å", "on_the_relaxed_bare_face": "each element's outermost atom lies at a depth of 0.0 Å for N, 0.3 Å for Zn and 0.5 Å for Ge", "note": "The lattice lengths are the unstrained crystal's, and the bare levels the strained film's.", "hse06_gap_eV": 3.26, "r2scan_rvv10_gap_without_spin_orbit_coupling_eV": 2.27, "spin_orbit_coupling_included": true, "bare_ionisation_energy_eV": 6.75, "bare_electron_affinity_eV": 3.48}, "fit": "2 cells of ZnGeN₂(100) on 3 of HgCdO₂(100), with [010] along [001], in 67.2 Å² and 208 atoms; the film is strained by +0.7% and +0.2% in the plane and −0.3% along its normal", "values": {"valence_offset_eV": 0.49, "conduction_offset_eV": 1.91, "work_of_separation_J_per_m2": 1.35, "shortest_distance_across_A": 1.82, "interface_dipole_eV": 0.78, "alignment": "staggered (type II), with the lower conduction edge in HgCdO₂ and the higher valence edge in ZnGeN₂"}, "standard_errors": {}, "definitions": {"valence_offset_eV": "The film's valence edge less the substrate's.", "conduction_offset_eV": "The film's conduction edge less the substrate's.", "work_of_separation_J_per_m2": "The energy to part the interface into two relaxed slabs, with the film still strained.", "shortest_distance_across_A": "The shortest distance between an atom of the substrate and one of the film.", "interface_dipole_eV": "How far joining raises the film's levels against the substrate's, from where a common vacuum level puts them."}, "search": ["the learned potential PET-MAD, with D3's dispersion, relaxed 32 placings, and has a work of separation of 1.34 J/m² for this one", "HgCdO₂ ends, before relaxing and in one cell of its face, in O, HgCd at 0.7 Å, O at 1.4 Å, O at 2.9 Å", "ZnGeN₂ ends, before relaxing and in one cell of its face, in ZnGeN₂, ZnGeN₂ at 1.0 Å, ZnGeN₂ at 2.8 Å"], "other_endings": [], "bonding": "shortest distance across 1.82 Å (Ge–O, the film's atom first); contacts within 1.17 times their covalent radii and 0.7 Å of both atoms' shortest: Ge–O 3.0 per nm² at 1.82–1.85 Å, N–Cd 1.5 per nm² at 2.46 Å, Zn–Hg 1.5 per nm² at 2.87 Å, Ge–Cd 1.5 per nm² at 3.02 Å", "structure": {"cell_A": [[0.0, 6.466, 0.0], [-10.39, 0.0, 0.0], [0.0, 0.0, 53.76]], "symbols": "O Hg Cd O O Hg Cd O O Hg Cd O O Hg Cd O O Hg Cd O O Hg Cd O O Hg Cd O O Hg Cd O O Hg Cd O O Hg Cd O O Hg Cd O O Hg Cd O O Hg Cd O O Hg Cd O O Hg Cd O O Hg Cd O O Hg Cd O O Hg Cd O O Hg Cd O O Hg Cd O O Hg Cd O O Hg Cd O O Hg Cd O O Hg Cd O N Zn Ge N N Ge Zn N N Zn Ge N N Ge Zn N N Zn Ge N N Ge Zn N N Zn Ge N N Ge Zn N N Zn Ge N N Ge Zn N N Zn Ge N N Ge Zn N N Zn Ge N N Ge Zn N N Zn Ge N N Ge Zn N N Zn Ge N N Ge Zn N N Zn Ge N N Ge Zn N N Zn Ge N N Ge Zn N N Zn Ge N N Ge Zn N N Zn Ge N N Ge Zn N N Zn Ge N N Ge Zn N", "substrate_atoms": 96, "positions_from_the_learned_potential_A": [[-5.19, 3.6, 6.55], [-5.19, 5.49, 7.07], [-6.93, 2.37, 7.18], [-5.2, 0.92, 7.63], [-6.93, 2.71, 9.43], [-6.93, 4.57, 10.04], [-5.2, 1.33, 9.96], [-6.93, 6.44, 10.63], [-5.19, 1.89, 12.2], [-5.19, 3.76, 12.89], [-6.93, 0.53, 12.89], [-5.19, 5.63, 13.57], [-6.93, 1.14, 15.12], [-6.93, 3.01, 15.8], [-5.19, 6.24, 15.8], [-6.93, 4.88, 16.49], [-5.19, 0.39, 18.03], [-5.19, 2.26, 18.72], [-6.93, 5.49, 18.72], [-5.19, 4.12, 19.4], [-6.93, 6.1, 20.94], [-6.93, 1.5, 21.63], [-5.19, 4.74, 21.63], [-6.93, 3.37, 22.31], [-5.16, 5.24, 23.9], [-5.13, 0.65, 24.45], [-6.92, 3.86, 24.46], [-5.08, 2.53, 25.01], [-6.95, 4.27, 26.67], [-6.94, 6.17, 27.18], [-5.29, 2.97, 27.21], [-6.97, 1.62, 27.34], [-1.73, 3.6, 6.55], [-1.73, 5.49, 7.07], [-3.46, 2.37, 7.18], [-1.73, 0.92, 7.63], [-3.46, 2.71, 9.43], [-3.46, 4.57, 10.04], [-1.73, 1.33, 9.96], [-3.46, 6.44, 10.63], [-1.73, 1.89, 12.2], [-1.73, 3.76, 12.89], [-3.46, 0.53, 12.89], [-1.73, 5.63, 13.57], [-3.46, 1.14, 15.12], [-3.46, 3.01, 15.8], [-1.73, 6.24, 15.8], [-3.46, 4.88, 16.49], [-1.73, 0.39, 18.03], [-1.73, 2.26, 18.72], [-3.46, 5.49, 18.72], [-1.73, 4.12, 19.4], [-3.46, 6.1, 20.94], [-3.46, 1.5, 21.63], [-1.73, 4.74, 21.63], [-3.46, 3.37, 22.31], [-1.74, 5.37, 23.97], [-1.72, 0.7, 24.8], [-3.39, 3.9, 24.56], [-1.7, 2.52, 25.58], [-3.5, 4.32, 26.93], [-3.71, 6.15, 27.58], [-1.72, 3.19, 27.82], [-3.96, 1.55, 28.3], [-8.66, 3.6, 6.55], [-8.66, 5.49, 7.07], [-0.0, 2.37, 7.18], [-8.66, 0.92, 7.63], [-10.39, 2.71, 9.43], [-10.39, 4.57, 10.04], [-8.66, 1.33, 9.96], [-0.0, 6.44, 10.63], [-8.66, 1.89, 12.2], [-8.66, 3.76, 12.89], [0.0, 0.53, 12.89], [-8.66, 5.63, 13.57], [0.0, 1.14, 15.12], [0.0, 3.01, 15.8], [-8.66, 6.24, 15.8], [0.0, 4.88, 16.49], [-8.66, 0.39, 18.03], [-8.66, 2.26, 18.72], [0.0, 5.49, 18.72], [-8.66, 4.12, 19.4], [0.0, 6.1, 20.94], [0.0, 1.5, 21.63], [-8.66, 4.74, 21.63], [0.0, 3.37, 22.31], [-8.69, 5.24, 23.9], [-8.73, 0.65, 24.43], [-0.08, 3.94, 24.55], [-8.79, 2.54, 24.96], [-0.01, 4.4, 26.96], [-10.15, 6.18, 27.78], [-8.65, 2.97, 27.13], [-9.8, 1.59, 28.48], [-4.33, 0.29, 47.21], [-6.19, 0.22, 46.93], [-6.25, 3.41, 46.73], [-4.51, 3.37, 46.95], [-7.13, 1.89, 46.39], [-9.01, 1.76, 46.35], [-3.78, 5.13, 46.34], [-6.95, 4.98, 46.14], [-4.32, 1.77, 44.49], [-6.35, 1.84, 44.35], [-6.36, 5.1, 44.32], [-4.51, 5.18, 44.3], [-7.12, 0.15, 43.6], [-8.99, 0.25, 43.56], [-3.78, 3.46, 43.52], [-6.93, 3.57, 43.44], [-4.33, 0.34, 41.77], [-6.37, 0.23, 41.7], [-6.37, 3.47, 41.66], [-4.51, 3.37, 41.6], [-7.1, 1.95, 40.89], [-8.97, 1.85, 40.83], [-3.78, 5.09, 40.8], [-6.93, 4.99, 40.72], [-4.33, 1.75, 39.06], [-6.37, 1.86, 38.99], [-6.37, 5.09, 38.95], [-4.51, 5.18, 38.89], [-7.1, 0.14, 38.18], [-8.97, 0.24, 38.12], [-3.78, 3.47, 38.09], [-6.93, 3.57, 38.01], [-4.33, 0.34, 36.35], [-6.37, 0.23, 36.27], [-6.37, 3.47, 36.24], [-4.51, 3.37, 36.18], [-7.1, 1.95, 35.47], [-8.97, 1.85, 35.41], [-3.78, 5.09, 35.37], [-6.93, 4.99, 35.3], [-4.34, 1.75, 33.64], [-6.39, 1.86, 33.54], [-6.38, 5.08, 33.52], [-4.5, 5.18, 33.47], [-7.11, 0.14, 32.78], [-8.96, 0.23, 32.74], [-3.79, 3.46, 32.67], [-6.91, 3.57, 32.6], [-4.33, 0.32, 30.94], [-6.39, 0.22, 30.74], [-6.43, 3.49, 30.74], [-4.54, 3.34, 30.7], [-7.18, 1.93, 30.2], [-8.97, 1.82, 30.11], [-3.64, 5.03, 30.25], [-6.92, 5.01, 29.88], [-9.53, 0.29, 47.21], [-0.99, 0.22, 46.93], [-1.05, 3.41, 46.73], [-9.71, 3.37, 46.95], [-1.94, 1.89, 46.39], [-3.82, 1.76, 46.35], [-8.97, 5.13, 46.34], [-1.76, 4.98, 46.14], [-9.51, 1.77, 44.49], [-1.16, 1.84, 44.35], [-1.16, 5.1, 44.32], [-9.7, 5.18, 44.3], [-1.92, 0.15, 43.6], [-3.79, 0.25, 43.56], [-8.98, 3.46, 43.52], [-1.74, 3.57, 43.44], [-9.53, 0.34, 41.77], [-1.18, 0.23, 41.7], [-1.17, 3.47, 41.66], [-9.7, 3.37, 41.6], [-1.91, 1.95, 40.89], [-3.77, 1.85, 40.83], [-8.97, 5.09, 40.8], [-1.73, 4.99, 40.72], [-9.53, 1.75, 39.06], [-1.18, 1.86, 38.99], [-1.17, 5.09, 38.95], [-9.7, 5.18, 38.89], [-1.91, 0.14, 38.18], [-3.77, 0.24, 38.12], [-8.97, 3.47, 38.09], [-1.73, 3.57, 38.01], [-9.53, 0.34, 36.35], [-1.18, 0.23, 36.27], [-1.17, 3.47, 36.24], [-9.7, 3.37, 36.18], [-1.91, 1.95, 35.47], [-3.77, 1.85, 35.41], [-8.97, 5.09, 35.37], [-1.73, 4.99, 35.3], [-9.54, 1.75, 33.64], [-1.19, 1.86, 33.54], [-1.18, 5.09, 33.52], [-9.71, 5.17, 33.49], [-1.91, 0.14, 32.75], [-3.77, 0.24, 32.73], [-8.94, 3.46, 32.69], [-1.75, 3.57, 32.6], [-9.57, 0.29, 30.97], [-1.19, 0.22, 30.73], [-1.18, 3.53, 30.8], [-9.72, 3.38, 30.77], [-1.88, 2.0, 30.03], [-3.7, 1.83, 30.08], [-8.78, 5.05, 30.26], [-1.74, 4.97, 29.82]], "relaxed_positions_A": [[-5.19, 3.6, 6.55], [-5.19, 5.49, 7.07], [-6.93, 2.37, 7.18], [-5.2, 0.92, 7.63], [-6.93, 2.71, 9.43], [-6.93, 4.57, 10.04], [-5.2, 1.33, 9.96], [-6.93, 6.44, 10.63], [-5.19, 1.89, 12.2], [-5.19, 3.76, 12.89], [-6.93, 0.53, 12.89], [-5.19, 5.63, 13.57], [-6.93, 1.14, 15.12], [-6.93, 3.01, 15.8], [-5.19, 6.24, 15.8], [-6.93, 4.88, 16.49], [-5.19, 0.39, 18.03], [-5.19, 2.26, 18.72], [-6.93, 5.49, 18.72], [-5.19, 4.12, 19.4], [-6.93, 6.1, 20.94], [-6.93, 1.5, 21.63], [-5.19, 4.74, 21.63], [-6.93, 3.37, 22.31], [-5.16, 5.24, 23.88], [-5.13, 0.66, 24.45], [-6.92, 3.86, 24.46], [-5.07, 2.54, 25.01], [-6.95, 4.27, 26.66], [-6.94, 6.17, 27.18], [-5.29, 2.99, 27.23], [-6.96, 1.63, 27.24], [-1.73, 3.6, 6.55], [-1.73, 5.49, 7.07], [-3.46, 2.37, 7.18], [-1.73, 0.92, 7.63], [-3.46, 2.71, 9.43], [-3.46, 4.57, 10.04], [-1.73, 1.33, 9.96], [-3.46, 6.44, 10.63], [-1.73, 1.89, 12.2], [-1.73, 3.76, 12.89], [-3.46, 0.53, 12.89], [-1.73, 5.63, 13.57], [-3.46, 1.14, 15.12], [-3.46, 3.01, 15.8], [-1.73, 6.24, 15.8], [-3.46, 4.88, 16.49], [-1.73, 0.39, 18.03], [-1.73, 2.26, 18.72], [-3.46, 5.49, 18.72], [-1.73, 4.12, 19.4], [-3.46, 6.1, 20.94], [-3.46, 1.5, 21.63], [-1.73, 4.74, 21.63], [-3.46, 3.37, 22.31], [-1.74, 5.35, 23.94], [-1.72, 0.69, 24.79], [-3.39, 3.9, 24.57], [-1.7, 2.51, 25.57], [-3.48, 4.33, 26.9], [-3.69, 6.17, 27.58], [-1.71, 3.19, 27.84], [-3.96, 1.58, 28.28], [-8.66, 3.6, 6.55], [-8.66, 5.49, 7.07], [-0.0, 2.37, 7.18], [-8.66, 0.92, 7.63], [-10.39, 2.71, 9.43], [-10.39, 4.57, 10.04], [-8.66, 1.33, 9.96], [-0.0, 6.44, 10.63], [-8.66, 1.89, 12.2], [-8.66, 3.76, 12.89], [0.0, 0.53, 12.89], [-8.66, 5.63, 13.57], [0.0, 1.14, 15.12], [0.0, 3.01, 15.8], [-8.66, 6.24, 15.8], [0.0, 4.88, 16.49], [-8.66, 0.39, 18.03], [-8.66, 2.26, 18.72], [0.0, 5.49, 18.72], [-8.66, 4.12, 19.4], [0.0, 6.1, 20.94], [0.0, 1.5, 21.63], [-8.66, 4.74, 21.63], [0.0, 3.37, 22.31], [-8.69, 5.24, 23.88], [-8.73, 0.66, 24.44], [-0.08, 3.94, 24.57], [-8.79, 2.55, 24.96], [-0.01, 4.41, 26.93], [-10.17, 6.19, 27.79], [-8.65, 2.99, 27.15], [-9.8, 1.61, 28.46], [-4.33, 0.31, 47.19], [-6.19, 0.23, 46.91], [-6.25, 3.43, 46.71], [-4.51, 3.39, 46.94], [-7.14, 1.91, 46.37], [-9.01, 1.77, 46.33], [-3.78, 5.14, 46.32], [-6.95, 5.0, 46.12], [-4.32, 1.78, 44.47], [-6.35, 1.85, 44.33], [-6.36, 5.12, 44.31], [-4.51, 5.19, 44.28], [-7.12, 0.16, 43.59], [-8.99, 0.26, 43.54], [-3.79, 3.48, 43.5], [-6.94, 3.58, 43.42], [-4.33, 0.35, 41.75], [-6.38, 0.25, 41.68], [-6.37, 3.49, 41.64], [-4.51, 3.39, 41.58], [-7.11, 1.97, 40.88], [-8.97, 1.87, 40.81], [-3.78, 5.11, 40.78], [-6.93, 5.0, 40.71], [-4.33, 1.77, 39.04], [-6.38, 1.87, 38.97], [-6.37, 5.1, 38.93], [-4.51, 5.2, 38.87], [-7.11, 0.15, 38.16], [-8.97, 0.25, 38.1], [-3.78, 3.48, 38.07], [-6.93, 3.59, 37.99], [-4.33, 0.35, 36.33], [-6.38, 0.25, 36.25], [-6.37, 3.49, 36.22], [-4.51, 3.39, 36.16], [-7.11, 1.97, 35.45], [-8.97, 1.87, 35.39], [-3.78, 5.11, 35.35], [-6.93, 5.0, 35.28], [-4.34, 1.77, 33.62], [-6.39, 1.87, 33.52], [-6.38, 5.09, 33.5], [-4.51, 5.19, 33.45], [-7.11, 0.15, 32.75], [-8.96, 0.24, 32.72], [-3.79, 3.47, 32.66], [-6.91, 3.58, 32.57], [-4.33, 0.33, 30.92], [-6.39, 0.24, 30.73], [-6.43, 3.51, 30.71], [-4.54, 3.36, 30.67], [-7.18, 1.95, 30.14], [-8.97, 1.84, 30.1], [-3.63, 5.05, 30.22], [-6.91, 5.03, 29.82], [-9.53, 0.31, 47.19], [-1.0, 0.23, 46.91], [-1.05, 3.43, 46.71], [-9.71, 3.39, 46.94], [-1.94, 1.91, 46.37], [-3.82, 1.77, 46.33], [-8.97, 5.14, 46.32], [-1.76, 5.0, 46.12], [-9.52, 1.78, 44.47], [-1.16, 1.85, 44.33], [-1.16, 5.12, 44.31], [-9.7, 5.19, 44.28], [-1.92, 0.16, 43.59], [-3.8, 0.26, 43.54], [-8.98, 3.48, 43.5], [-1.74, 3.58, 43.42], [-9.53, 0.35, 41.75], [-1.18, 0.25, 41.68], [-1.18, 3.49, 41.64], [-9.7, 3.39, 41.58], [-1.91, 1.97, 40.88], [-3.78, 1.87, 40.81], [-8.97, 5.11, 40.78], [-1.74, 5.0, 40.71], [-9.53, 1.77, 39.04], [-1.18, 1.87, 38.97], [-1.18, 5.1, 38.93], [-9.7, 5.2, 38.87], [-1.91, 0.15, 38.16], [-3.78, 0.25, 38.1], [-8.97, 3.48, 38.07], [-1.73, 3.59, 37.99], [-9.53, 0.35, 36.33], [-1.18, 0.25, 36.25], [-1.18, 3.49, 36.22], [-9.7, 3.39, 36.16], [-1.91, 1.97, 35.45], [-3.78, 1.87, 35.39], [-8.97, 5.11, 35.35], [-1.74, 5.0, 35.28], [-9.54, 1.77, 33.62], [-1.19, 1.87, 33.53], [-1.18, 5.1, 33.5], [-9.71, 5.18, 33.46], [-1.91, 0.16, 32.72], [-3.77, 0.25, 32.71], [-8.94, 3.47, 32.68], [-1.75, 3.58, 32.58], [-9.57, 0.31, 30.95], [-1.2, 0.23, 30.72], [-1.18, 3.55, 30.78], [-9.71, 3.41, 30.75], [-1.88, 2.02, 29.99], [-3.7, 1.84, 30.06], [-8.78, 5.08, 30.22], [-1.74, 4.99, 29.77]], "largest_force_eV_per_A": 0.017}, "run_times": ["structure search with the learned potential PET-MAD and D3 (208 atoms): 312 s on 16 vCPUs (Intel Xeon).", "r²SCAN+rVV10 potentials and edges of a bulk crystal in our DFT code, 2 runs (4 to 16 atoms): 4 to 10 s each on 16 vCPUs (AMD EPYC).", "HSE06 band edges of a bulk crystal in our DFT code, 2 runs (4 to 16 atoms): 6 to 16 s each on 16 vCPUs (AMD EPYC).", "r²SCAN+rVV10 relaxation of a slab in our DFT code, 3 runs (96 to 208 atoms): 118 to 968 s each on 16 vCPUs (Intel Xeon).", "r²SCAN+rVV10 single point of a slab in our DFT code, 3 runs (96 to 208 atoms): 69 to 253 s each on 16 vCPUs (AMD EPYC, Intel Xeon)."]}